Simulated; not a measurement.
{"film": "amorphous InGaZnO₄ of low density (5.53 g/cm³)", "defect": "an oxygen vacancy", "series": "Oxygen vacancies in amorphous InGaZnO₄ of low density (5.53 g/cm³), from site to site", "method": "Plane-wave PAW DFT in our DFT code, at the one k-point (¼, ¼, ¼) and at the film's own fixed lattice. r²SCAN found the structures, with the middle of a smooth cutoff at 330 eV in the searches and then at 540 eV. HSE06, DD-PBE0 and HISS are single points at those structures, at 510 eV. DD-PBE0 has 1/ε∞ = 0.292 of exact exchange, by the film's calculated ε∞, and HISS is a double range-separated hybrid. An even number of electrons was relaxed without spin, and then tested for a lower magnetic state in r²SCAN, but in the hybrids only at saddles with a narrow gap. \"HSE06, relaxed\" is no single point, but has each structure converged again in HSE06. At each charge DFT relaxed starting structures about the site, and for a full shell that stayed there a learned potential proposed more. The lowest form at the site was taken, which needn't be the lowest in the cell. Where hops were searched, it then settled, step by step, into any lower minimum that it reaches with its electrons kept, either over less than 0.2 eV or, if that minimum is no hop away, by a way no higher than its lowest hop. Values are for the settled form unless they say otherwise. A vacancy lies at that O site of the perfect film which is left over when all O are matched to those by the least movement, so it can move while trapped electrons stay on some of the same metals. An ionised one often settles at another site, and its main level then includes that move. Annealing, which wasn't done, would let an ionised one find lower sites and the glass close up further about it, and so raise its levels. A hop moves an O or H by over 1.5 Å to another site, or changes what an H is bonded to. It keeps any trapped electrons at every minimum and saddle on its way, and in r²SCAN has a barrier back of at least 0.15 eV. Its barrier is r²SCAN's highest saddle over the start, with no zero-point energy or correction for images. Where it has several, those within 0.1 eV of that one were tested too, and some lower ones, as where its prefactor is large. Its rate adds the waiting time over any of them that lengthens the wait by a quarter or more in some method. An untested one may still be the slowest. A rate is along that one way, and counts no time in any minimum but the start. A hop's end may fall further. A single hop may be undone, so these aren't the activation energies of diffusion. Climbing-image nudged elastic bands (NEBs) ran towards the likeliest neighbouring minima. A saddle was sought at each hump, and any that converged was relaxed down both sides, until saddles, or NEBs with no hump, joined the two ends, or a few rounds had run. The lowest hops found are given, with each sort of end in turn. Rates are from harmonic transition-state theory with quantum modes and no thermal expansion, times Skodje and Truhlar's tunnelling factor for a parabolic barrier. A prefactor is one saddle's rate divided by exp(−barrier/kT), so it includes the zero-point energy, which the barrier leaves out. Every method's rate has r²SCAN's prefactor, in which any other mode within 15 cm⁻¹ of zero counts as 15. The modes are the whole cell's, at the lower cutoff. Structures and charges are r²SCAN's. In, Ga and Zn count as bonded to O within 2.65, 2.35 and 2.5 Å, and to H within 2.45, 2.2 and 2.25. A bond to O is broken or made if it passes that by 0.15 Å on both sides. Coordinates are in Å from the O, the vacant site, the H or the middle of two H.", "film's_making": "The film is modelled by 8 cubic, periodic and stoichiometric cells of 168 atoms, with no surface and no hydrogen of their own. A learned potential cooled each from a melt, at 10 K/ps from 1,900 to 700 K, in a swollen box that it then released, which left it less dense, with wider voids. r²SCAN relaxed the cells to zero pressure, though a cube keeps a shear stress of about 1 GPa, and aged them: it put a vacancy (neutral, and +2) or a proton at each O, or a hydride beside each metal atom, relaxed, undid that and relaxed again, and kept any form that was over 0.04 eV lower with no O–O or metal–metal bond. A wider search can still find lower ones. A sputtered or ALD film isn't made so, and its structure may differ.", "known_errors": "At 34 sites r²SCAN's search was repeated with twice the effort and another seed. Of their 50 lowest barriers, 37 stayed within 0.05 eV. The rest moved by a median of 24%, and three several-fold, mostly as the defect began in another form. At the full cutoff and with opposite finite differences, 12 hops' r²SCAN prefactors moved by 0.08 of a decade (root mean square; 20%), but the harmonic approximation itself wasn't tested. Converged again in cells eight times as large, in r²SCAN at the lower cutoff, 61 barriers moved by 0.10 eV (root mean square; 12% of their mean), and most where the defect rearranges the film widely. Nine more had saddles whose filled level lay over r²SCAN's conduction edge or within 0.3 eV of it, and at least four of those ionised. Even with their electrons kept at the defect, the nine fell by 25% on average (17% in HSE06 at those structures), and two by over 75%. At the same structures, 31 r²SCAN barriers differed in VASP by 0.05 eV (root mean square; 6%). Against the RPA at the same structures, 36 barriers of defects with H were on average 12% lower in r²SCAN, and 7 to 8% in HSE06 and DD-PBE0, while HISS's scattered by 12%. For 24 of bare vacancies, the root mean square difference was 5% in HSE06 and DD-PBE0, 10% in r²SCAN and 14% in HISS. ", "lab_check": "We found no measured barrier or rate that is known to be this defect's, so these values are unchecked. Models of films' anneals and transistors' drift that were built on like calculations have missed their tests against measurements.", "cell": {"atoms": "In24 Ga24 Zn24 O96", "side_Å": 13.16, "film's_density_g/cm³": 5.53}, "site": "cell 4, site 130 (In2GaZn), an O that was chosen at random, apart from its cell's others", "charges": [{"charge": "+2", "start": {"vacant_O_site_in_the_perfect_film": {"its_metals_(and_how_many_O_each_has)": "Ga at 1.86 Å (4 O), Zn at 1.94 Å (4 O), In at 2.32 Å (6 O), In at 2.40 Å (6 O)", "Bader_charge_e": -1.31, "electron's_potential_energy_over_the_mean_at_O_eV": -0.0}}, "search": "11 relaxations at neighbouring places, 40 NEBs and 35 saddles", "hops": [{"hop": "the vacancy moves", "saddles_on_the_way": 2, "at_the_highest": "a rearrangement on the way", "film's_change": {"furthest_move": "O by 1.63 Å", "move_over_0.5_Å": "4 O, 1 In and 2 Zn", "bonds_broken": "2 In–O, 1 Ga–O and 1 Zn–O", "bonds_made": "2 In–O and 3 Zn–O"}, "saddle": {"its_unstable_mode_moves_most": "In", "moving_O's_metals": "Zn at 2.03 Å (4 O), In at 2.04 Å (4 O), In at 2.06 Å (5 O)", "atoms_within_3.5_Å_of_the_moving_O_xyz": "O 0.00 0.00 0.00; Zn -1.99 -0.29 0.31; In 1.60 -0.76 1.00; In -0.20 1.80 -0.98; O -2.20 1.37 -0.62; O 0.56 -0.46 2.78; O 2.23 1.53 -1.65; O -1.11 -2.66 1.35; O 2.97 -1.20 -0.52; Ga 0.13 1.28 3.24", "imaginary_wavenumber_cm⁻¹": 32}, "end": {"metals_about_the_emptied_site": "In4"}, "end_over_the_start_eV": {"r²SCAN": 0.43, "HSE06": 0.47, "DD-PBE0": 0.48, "HISS": 0.54, "HSE06, relaxed": 0.46}, "barrier_eV": {"r²SCAN": 0.6, "HSE06": 0.6, "DD-PBE0": 0.6, "HISS": 0.63, "HSE06, relaxed": 0.6}, "barrier's_range_across_methods": {"eV": 0.03, "percent_of_their_mean": 5}, "zero-point_change_eV": 0.0, "rates": {"100 °C": {"prefactor_THz": 4.6, "log10_of_the_rate_per_second": {"r²SCAN": 4.5, "HSE06": 4.5, "DD-PBE0": 4.5, "HISS": 4.1, "HSE06, relaxed": 4.5}, "range_in_decades": 0.4}, "250 °C": {"prefactor_THz": 4.8, "log10_of_the_rate_per_second": {"r²SCAN": 6.9, "HSE06": 6.9, "DD-PBE0": 6.9, "HISS": 6.6, "HSE06, relaxed": 6.9}, "range_in_decades": 0.3}, "400 °C": {"prefactor_THz": 5.0, "log10_of_the_rate_per_second": {"r²SCAN": 8.2, "HSE06": 8.2, "DD-PBE0": 8.2, "HISS": 7.9, "HSE06, relaxed": 8.2}, "range_in_decades": 0.2}}}, {"hop": "the vacancy moves", "saddles_on_the_way": 2, "film's_change": {"furthest_move": "O by 3.18 Å", "move_over_0.5_Å": "3 O, 1 Ga and 1 In", "bonds_broken": "4 In–O and 2 Ga–O", "bonds_made": "2 In–O, 1 Ga–O and 2 Zn–O"}, "saddle": {"its_unstable_mode_moves_most": "O", "moving_O's_metals": "Ga at 1.86 Å (5 O), In at 2.09 Å (5 O), In at 2.29 Å (6 O), Zn at 2.37 Å (4 O)", "atoms_within_3.5_Å_of_the_moving_O_xyz": "O 0.00 0.00 0.00; Ga -0.49 -1.40 1.13; In 0.34 1.87 -0.85; In 1.48 -1.23 -1.24; Zn -1.20 -0.88 -1.85; O 0.32 0.27 -2.42; O -0.40 -2.35 -0.79; O 0.89 -0.53 2.43; O 0.32 2.44 1.24; O -2.19 -1.05 1.59; Ga 1.13 1.33 2.44; O 3.15 0.10 -0.94; O 0.34 -3.02 1.71", "imaginary_wavenumber_cm⁻¹": 121}, "end": {"metals_about_the_emptied_site": "In2Ga2"}, "end_over_the_start_eV": {"r²SCAN": -0.21, "HSE06": -0.23, "DD-PBE0": -0.24, "HISS": -0.24, "HSE06, relaxed": -0.24}, "barrier_eV": {"r²SCAN": 0.92, "HSE06": 0.96, "DD-PBE0": 0.99, "HISS": 1.07, "HSE06, relaxed": 0.96}, "barrier's_range_across_methods": {"eV": 0.15, "percent_of_their_mean": 15}, "zero-point_change_eV": -0.06, "rates": {"100 °C": {"prefactor_THz": 190.0, "log10_of_the_rate_per_second": {"r²SCAN": 1.9, "HSE06": 1.3, "DD-PBE0": 0.9, "HISS": -0.2, "HSE06, relaxed": 1.3}, "range_in_decades": 2.0}, "250 °C": {"prefactor_THz": 170.0, "log10_of_the_rate_per_second": {"r²SCAN": 5.4, "HSE06": 4.9, "DD-PBE0": 4.7, "HISS": 3.9, "HSE06, relaxed": 5.0}, "range_in_decades": 1.4}, "400 °C": {"prefactor_THz": 150.0, "log10_of_the_rate_per_second": {"r²SCAN": 7.3, "HSE06": 7.0, "DD-PBE0": 6.8, "HISS": 6.2, "HSE06, relaxed": 7.0}, "range_in_decades": 1.1}}}, {"hop": "the vacancy moves", "saddles_on_the_way": 3, "at_the_highest": "a rearrangement on the way", "film's_change": {"furthest_move": "O by 2.64 Å", "move_over_0.5_Å": "8 O, 2 In, 2 Ga and 2 Zn", "bonds_broken": "4 In–O, 2 Ga–O and 2 Zn–O", "bonds_made": "3 In–O, 1 Ga–O and 5 Zn–O"}, "saddle": {"its_unstable_mode_moves_most": "Ga", "moving_O's_metals": "In at 2.13 Å (6 O), In at 2.19 Å (5 O), In at 2.20 Å (5 O)", "atoms_within_3.5_Å_of_the_moving_O_xyz": "O 0.00 0.00 0.00; In 0.68 0.30 2.00; In -1.42 -1.56 0.61; In -1.40 0.92 -1.43; Ga 1.39 1.76 -0.74; O 1.32 2.17 1.00; O 0.41 1.52 -2.23; O -2.48 -0.75 -1.21; O -0.80 -1.20 2.67; O -1.49 2.69 -0.12; O -1.16 1.43 2.51; O 1.92 -1.55 2.03; O -0.42 -3.20 -0.21; In -2.81 1.60 1.31", "imaginary_wavenumber_cm⁻¹": 91}, "end": {"metals_about_the_emptied_site": "In3"}, "end_over_the_start_eV": {"r²SCAN": -0.48, "HSE06": -0.56, "DD-PBE0": -0.57, "HISS": -0.55, "HSE06, relaxed": -0.59}, "barrier_eV": {"r²SCAN": 1.01, "HSE06": 1.0, "DD-PBE0": 1.02, "HISS": 1.12, "HSE06, relaxed": 0.99}, "barrier's_range_across_methods": {"eV": 0.13, "percent_of_their_mean": 12}, "zero-point_change_eV": -0.06, "other_saddles_that_slow_it": [{"over_r²SCAN's_highest_eV": {"r²SCAN": -0.03, "HSE06": 0.05, "DD-PBE0": 0.09, "HISS": 0.2}, "imaginary_wavenumber_cm⁻¹": 48, "zero-point_change_eV": -0.1, "prefactor_THz": {"100 °C": 18000.0, "250 °C": 13000.0, "400 °C": 12000.0}}], "rates": {"100 °C": {"prefactor_THz": 710.0, "log10_of_the_rate_per_second": {"r²SCAN": 1.2, "HSE06": 1.3, "DD-PBE0": 0.8, "HISS": -1.6, "HSE06, relaxed": 1.3}, "range_in_decades": 2.9}, "250 °C": {"prefactor_THz": 620.0, "log10_of_the_rate_per_second": {"r²SCAN": 5.0, "HSE06": 5.1, "DD-PBE0": 4.8, "HISS": 3.3, "HSE06, relaxed": 5.2}, "range_in_decades": 1.9}, "400 °C": {"prefactor_THz": 580.0, "log10_of_the_rate_per_second": {"r²SCAN": 7.2, "HSE06": 7.2, "DD-PBE0": 7.0, "HISS": 6.0, "HSE06, relaxed": 7.3}, "range_in_decades": 1.3}}, "notes": ["Its rates count the other saddle given too, while the barrier and the prefactor beside them are those of r²SCAN's highest alone. A height over it is from single points at both saddles, as the search left them, with spin tested only at a narrow gap. Relaxed HSE06 takes HSE06's."]}]}, {"charge": "0", "start": {"vacant_O_site_in_the_perfect_film": {"its_metals_(and_how_many_O_each_has)": "Ga at 1.86 Å (4 O), Zn at 1.94 Å (4 O), In at 2.32 Å (6 O), In at 2.40 Å (6 O)", "Bader_charge_e": -1.31, "electron's_potential_energy_over_the_mean_at_O_eV": -0.0}, "trapped_electrons": {"of_the_highest_filled_level": "Ga with 3 O has 22% (and gains 0.73 e), Zn with 3 O has 19% (and gains 0.39 e)", "closest_of_those_metals": "Ga–Zn at 2.55 Å, against 3.39 in the perfect film"}}, "search": "12 relaxations at neighbouring places, 10 NEBs and 14 saddles", "ionising": "It can give electrons to the conduction band. In r²SCAN the lowest such way found has its top 0.91 eV over the start. That is only an upper bound, and has no rate, since the band lies well over its true edge at this k-point. That way is lower than any hop that was found at this charge, so in r²SCAN it would probably ionise first.", "hops": [{"hop": "the vacancy moves", "saddles_on_the_way": 1, "film's_change": {"furthest_move": "O by 3.32 Å", "move_over_0.5_Å": "2 O, 2 Zn, 1 In and 1 Ga", "bonds_broken": "2 In–O, 1 Ga–O and 2 Zn–O", "bonds_made": "3 In–O, 1 Ga–O and 2 Zn–O"}, "saddle": {"its_unstable_mode_moves_most": "O", "moving_O's_metals": "Zn at 1.86 Å (4 O), In at 2.19 Å (4 O)", "atoms_within_3.5_Å_of_the_moving_O_xyz": "O 0.00 0.00 0.00; Zn 1.78 -0.49 0.21; In -0.85 -2.02 -0.12; Ga 0.28 2.41 0.86; Ga 0.67 -0.79 -2.42; O 0.58 1.02 -2.59; O -1.04 2.70 -0.40; Ga -0.68 2.25 -2.14; O -2.04 -1.79 1.67; O 2.45 -0.99 -1.82; O 3.33 0.71 0.22; O 2.53 -1.51 1.74", "imaginary_wavenumber_cm⁻¹": 320}, "end": {"trapped_electrons": {"in_a_bond_whose_level_is_mixed_with_r²SCAN's_highest_valence_state,_or_lies_under_it": "In with 4 O (and gains 0.78 e), Zn with 3 O (and gains 0.27 e)", "closest_of_those_metals": "In–Zn at 2.79 Å, against 3.36 in the perfect film"}, "metals_about_the_emptied_site": "InGaZn"}, "end_over_the_start_eV": {"r²SCAN": -0.15, "HSE06": -0.05, "DD-PBE0": 0.0, "HISS": 0.18}, "barrier_eV": {"r²SCAN": 2.9, "HSE06": 3.27, "DD-PBE0": 3.5, "HISS": 4.01, "HSE06, relaxed": 3.26}, "barrier's_range_across_methods": {"eV": 1.11, "percent_of_their_mean": 33}, "zero-point_change_eV": -0.14, "rates": {"100 °C": {"prefactor_THz": 46000.0, "log10_of_the_rate_per_second": {"HSE06": -27.5, "DD-PBE0": -30.6, "HISS": -37.4, "HSE06, relaxed": -27.4}, "range_in_decades": 10.1}, "250 °C": {"prefactor_THz": 27000.0, "log10_of_the_rate_per_second": {"HSE06": -15.1, "DD-PBE0": -17.3, "HISS": -22.2, "HSE06, relaxed": -15.0}, "range_in_decades": 7.2}, "400 °C": {"prefactor_THz": 21000.0, "log10_of_the_rate_per_second": {"HSE06": -8.1, "DD-PBE0": -9.9, "HISS": -13.7, "HSE06, relaxed": -8.1}, "range_in_decades": 5.6}}, "notes": ["At the saddle, in r²SCAN, the highest filled level lies over the conduction edge or within 0.3 eV of it, so in a larger cell the band may take its electrons.", "At the saddle, in DD-PBE0 and HISS, two electrons are unpaired, though the structure was found without spin.", "At the end, relaxing in HSE06 led to another structure, with a move of 0.6 Å, so that has no value.", "Its prefactor is unusually large, as the modes are much softer at the saddle. The harmonic rate may be too high."]}]}], "note_on_the_runs": "A run of rough relaxations has up to four, with the time of all and the steps of the longest.", "run_times": ["rough r²SCAN relaxations of a search, in our DFT code, 6 runs (167 atoms): 303 to 472 s each on 8 vCPUs (AMD EPYC).", "rough r²SCAN bands, with their saddles and descents, in our DFT code, 50 runs (167 atoms): 134 to 1,878 s each on 8 vCPUs (AMD EPYC).", "r²SCAN saddle search and single point, in our DFT code, 5 runs (167 atoms): 283 to 525 s each on 8 vCPUs (AMD EPYC).", "single points in HSE06, DD-PBE0, HISS, with the search for lower states, in our DFT code, 7 runs (167 atoms): 38 to 50 s each on one H200.", "HSE06 saddle search and single point, in our DFT code, 4 runs (167 atoms): 28 to 43 s each on one H200.", "r²SCAN relaxation and single point, in our DFT code, 4 runs (167 atoms): 219 to 377 s each on 8 vCPUs (AMD EPYC).", "HSE06 relaxation and single point, in our DFT code, 4 runs (167 atoms): 20 to 38 s each on one H200.", "the whole cell's rough r²SCAN force constants, by finite differences, in our DFT code, 6 runs (167 atoms): 158 to 247 s each on one H200.", "single points in HSE06, DD-PBE0, HISS, with the search for lower states, in our DFT code (167 atoms): 247 s on one H100.", "the whole cell's rough r²SCAN force constants, by finite differences, in our DFT code (167 atoms): 4,706 s on 16 vCPUs (Intel Xeon).", "single points in r²SCAN, HSE06, DD-PBE0, HISS, with the search for lower states, in our DFT code, 2 runs (167 atoms): 41 to 44 s each on one H100."]}